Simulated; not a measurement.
{"property": "binding of a point defect to a dislocation", "host": "Au", "host_structure": "fcc", "dislocation": "1/2⟨110⟩ 60° dislocation", "burgers_vector": "1/2⟨110⟩, 2.89 Å long", "line": "⟨110⟩", "glide_plane": "{111}", "defect": "Nb in place of Au", "series": ["Substitutes for Au, and its vacancy, at the 1/2⟨110⟩ 60° dislocation in Au, by defect", "Nb in place of Au at the dislocations of Au, by dislocation", "Substitutional Nb at the 1/2⟨110⟩ 60° dislocation in fcc elements, by host"], "definition": "The defect's energy in the perfect crystal less that at its best place found at the core, each over the same cell without it, so that a positive value means attraction. The defect is defined by the atoms added and removed, and may take any shape.", "cell": "A periodic cell of 630 atoms, 8.7 Å long along the line, has two straight dislocations of opposite sign. Each lies 22 Å from the nearest other, and the cell was strained to cancel its mean normal stresses across the line, which leaves shear stresses of up to 0.6 GPa. Like dislocations repeat every 44 Å on a glide plane, which makes a split or spread core narrower than a lone one. One dislocation takes the defect.", "method": "Plane-wave PAW DFT in our DFT code, at 0 K, with no vibrations or spin–orbit coupling. Every run has a cutoff of 330 eV (the middle of its fade, and below the program's default for many elements), with our DFT code's larger frozen core for Au, and Gaussian smearing of 0.25 eV. PBEsol relaxed the structures, at its own lattice. The values in r²SCAN and RPBE are single points on those, scaled to each one's own volume. Each supercell's energy follows our DFT code's search for lower electronic states, magnetic ones included. The reference is a perfect supercell of 243 atoms with the same length along the line. Forces are under 0.02 eV/Å, with the atoms over 12 Å across the line from the defect held, on a 1×1×2 k-mesh that is shifted by a quarter step. Half-shifted meshes of 2×2×7 and 3×3×7 in the two cells, run from the same moments with no new search, change PBEsol's binding by -0.05 eV, which is added to each method's value. They also decide between places within 0.08 eV.", "search": "At the core the learned potential PET-MAD made 41 relaxations, from unlike sites and from random leaps. DFT relaxed 6 structures: the lowest of those and some sites picked for their strain or bonding. The perfect crystal was searched likewise, with 1 in DFT.", "known_errors": "This kind of calculation narrowly missed its check against measurements. r²SCAN gave 9 of 13 bindings within a factor of 1.5 (median error 18%), while H in Al, N in Fe, O in Ta and Ag in Al were 36 to 70% too weak. Differences between like cases had 13 of 16 signs right, but a median error of 53%, where 50% was allowed. That covers only the hosts Al, Fe, Ni, Cu, Ag, Ta and W. In a test with embedded-atom potentials, this cell bound a vacancy 15% more strongly in Al and 26% more strongly in Cu than a cell over twice as wide. In 5 DFT repeats, a line at least half as long again changed the binding by 0.015 eV (3%) on average. In 11 random cases, a search twice as wide and from another seed changed none by over 0.03 eV (3%). On nine bindings in Al, Cu, Mo and W, eight of them in smaller cells, r²SCAN in VASP differed by 0.012 eV (2%) on average, and by at most 0.035 eV (9%). On 27 in Al, Nb and Ta it differed by 0.029 eV (4%) on average, and most for Fe, whose moments differed too: by 0.12 eV (14%) in Ta, and by 0.23 eV in Nb, where our DFT code found no binding. In 58 tests of r²SCAN, PBEsol and RPBE on small cells, these settings gave forces within 0.5% of those at 600 eV with the default cores.", "doubts": ["Some of these results are doubtful; see the notes after them."], "binding_energy_eV": {"PBEsol": -0.07, "r²SCAN": -0.07, "RPBE": -0.07}, "agreement": "All find repulsion. They span 0.00 eV, or 0% of their mean size.", "by_place": {"about": "PBEsol's binding at each unlike place that it relaxed, on the relaxations' mesh, plus the finer meshes' change of the best place's binding. So the other rows can be 0.1 eV off.", "columns": ["x from the core's middle (Å)", "y", "the clean site's volume (% over the crystal's)", "nearest atoms", "binding (eV)"], "rows": [[1.3, -0.2, -0.9, "12 Au at 2.76–2.97 Å", -0.07], [-15.5, 0.1, -0.1, "12 Au at 2.82–2.91 Å", -0.02, "between the dislocations"], [2.0, 2.2, 3.0, "12 Au at 2.81–2.95 Å", -0.09], [-5.8, -0.3, -1.2, "12 Au at 2.75–3.36 Å", -0.1], [-3.5, -0.3, -1.3, "12 Au at 2.75–3.42 Å", -0.12], [-3.2, 2.1, 4.7, "12 Au at 2.78–3.16 Å", -0.15]]}, "structures_in_PBEsol": {"about": "Of the main states. Atoms are given in Å from the guest, with z along the line, and at the core y normal to {111}. The crystal's nearest neighbours are 2.89 Å apart. A Löwdin charge depends on its basis, and suits only a comparison of the two places.", "clean_core": {"atoms_unlike_the_crystal's_by_common_neighbour_analysis_in_2.89_ang_of_line": {"hcp": 7, "other": 5}}, "at_the_core": {"ang_from_the_core's_middle": 1.3, "side": "the extra half-plane's (compressed)", "clean_site's_Voronoi_volume_percent_over_the_crystal's": -0.9, "nearest_atoms": "12 Au at 2.76–2.97 Å", "ang_off_its_site": 0.02, "host_atoms_that_moved_over_0.3_bonds": 0, "Lowdin_charge_e": -0.12, "moment_added_to_the_cell_muB": 0.0, "atoms": ["Nb 0.00 0.00 0.00", "Au -2.39 -0.03 -1.39", "Au 2.40 0.05 1.37", "Au -2.38 -0.04 1.48", "Au 2.39 0.05 -1.49", "Au 0.72 2.37 -1.35", "Au -0.01 0.03 -2.85", "Au 0.82 -2.38 1.35", "Au 0.00 0.01 2.86", "Au 0.71 2.37 1.50", "Au -1.59 -2.42 -0.03", "Au 0.81 -2.37 -1.51", "Au -1.82 2.34 0.08", "Au 3.27 -2.39 -0.16", "Au -1.61 -2.47 2.86", "Au -1.60 -2.47 -2.93", "Au -1.94 2.38 -2.83", "Au 3.40 2.46 0.28", "Au -1.94 2.37 2.98"]}, "in_the_perfect_crystal": {"nearest_atoms": "12 Au at 2.85–2.86 Å", "ang_off_its_site": 0.0, "host_atoms_that_moved_over_0.3_bonds": 0, "Lowdin_charge_e": -0.12, "moment_added_to_the_cell_muB": 0.0, "atoms": ["Nb 0.00 0.00 0.00", "Au 2.47 0.00 -1.43", "Au -2.47 0.00 1.43", "Au -0.82 2.33 1.43", "Au 0.82 -2.33 -1.43", "Au 2.47 -0.01 1.43", "Au -2.47 0.01 -1.43", "Au -0.01 0.00 -2.86", "Au 0.01 0.00 2.86", "Au 0.82 -2.33 1.43", "Au 1.65 2.33 0.00", "Au -1.65 -2.33 0.00", "Au -0.82 2.33 -1.43", "Au 1.68 2.37 2.90", "Au -1.68 -2.37 -2.90", "Au 3.35 -2.37 0.00", "Au -3.35 2.37 0.00", "Au 1.68 2.37 -2.90", "Au -1.68 -2.37 2.91"]}}, "notes_on_the_results": {"doubts": ["The defect is hardly bound or is repelled, so the value is only that of the best place tried, 1 Å from the core's middle, and would tend to zero farther out."]}, "run_times": ["PBEsol relaxation of the host alone in the dipole's cell, with a search for lower electronic states, in our DFT code (630 atoms): 240 s on one H200.", "a search of a defect's sites and shapes, with the learned potential PET-MAD, 2 runs (243 to 630 atoms): 79 to 157 s each on 16 vCPUs (AMD EPYC, Intel Xeon).", "PBEsol relaxation of the defect in the dipole's cell, with a search for lower electronic states, in our DFT code, 4 runs (630 atoms): 182 to 208 s each on one H100.", "PBEsol relaxation of the defect in the dipole's cell, with a search for lower electronic states, in our DFT code, 2 runs (630 atoms): 186 to 190 s each on one H200.", "PBEsol single point of the host alone in the dipole's cell, on a finer mesh, in our DFT code (630 atoms): 78 s on one H200.", "PBEsol single point of the defect in the dipole's cell, on a finer mesh, in our DFT code, 2 runs (630 atoms): 185 to 187 s each on one H100.", "PBEsol single point of the defect in the dipole's cell, on a finer mesh, in our DFT code (630 atoms): 100 s on one H200.", "r²SCAN single point of the defect in the dipole's cell, with a search for lower electronic states, in our DFT code (630 atoms): 377 s on one H100.", "r²SCAN single point of the host alone in the dipole's cell, with a search for lower electronic states, in our DFT code (630 atoms): 214 s on one H100.", "RPBE single point of the defect in the dipole's cell, with a search for lower electronic states, in our DFT code (630 atoms): 194 s on one H100.", "RPBE single point of the host alone in the dipole's cell, with a search for lower electronic states, in our DFT code (630 atoms): 135 s on one H100.", "PBEsol relaxation of the host alone in the perfect supercell, with a search for lower electronic states, in our DFT code (243 atoms): 644 s on 16 vCPUs (AMD EPYC).", "PBEsol relaxation of the defect in the perfect supercell, with a search for lower electronic states, in our DFT code (243 atoms): 670 s on 16 vCPUs (AMD EPYC).", "PBEsol single point of the host alone in the perfect supercell, on a finer mesh, in our DFT code (243 atoms): 26 s on one H100.", "PBEsol single point of the defect in the perfect supercell, on a finer mesh, in our DFT code (243 atoms): 30 s on one H200.", "r²SCAN single point of the defect in the perfect supercell, with a search for lower electronic states, in our DFT code (243 atoms): 1,784 s on 16 vCPUs (AMD EPYC).", "r²SCAN single point of the host alone in the perfect supercell, with a search for lower electronic states, in our DFT code (243 atoms): 846 s on 16 vCPUs (AMD EPYC).", "RPBE single point of the defect in the perfect supercell, with a search for lower electronic states, in our DFT code (243 atoms): 737 s on 16 vCPUs (AMD EPYC).", "RPBE single point of the host alone in the perfect supercell, with a search for lower electronic states, in our DFT code (243 atoms): 603 s on 16 vCPUs (AMD EPYC)."]}